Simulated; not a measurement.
{"title": "Electromigration barriers: the Al vacancy in PtAl", "crystal": {"formula": "PtAl", "structure": "B20", "space group": "P2_13 (198)", "r²SCAN conventional cell's edges in Å, and its angles": [4.88, 4.88, 4.88, 90.0, 90.0, 90.0]}, "method": "Plane-wave PAW DFT in our DFT code, in a periodic cell of 128 sites, at the perfect crystal's lattice at 0 K, with no spin–orbit coupling or zero-point energy. The learned potential PET-MAD proposed the starting structures, and gives none of the values. Structures and vibrations are r²SCAN's, without spin, with 0.25 eV of Gaussian smearing and k-points about 0.23 Å⁻¹ apart. Energies are single points on an interpolated mesh that is three times as fine, extrapolated from 0.15 eV of smearing to none, each with a search for lower electronic and magnetic states at 0.32 Å⁻¹. PBEsol and RPBE take those structures, scaled to their own volumes of the crystal. The smooth cutoff's middle is 570 eV in r²SCAN and 360 eV in the others. Each energy is corrected to zero pressure, by r²SCAN's stress and bulk modulus.", "lab_check": "This method missed its lab check. The main method differed from the measured values of 12 energies of vacancies' formation and migration by 12% on average; 5 elements' activation energies of self-diffusion by 3% on average; 5 elements' diffusion coefficients at high temperatures by a factor of 6.9 on average (all too low); 7 tracers' activation energies in compounds by 27% on average (5 too high); and 4 tracers' diffusion coefficients in compounds by a factor of 110 on average (all too low). Those are in Al, Co, Cu, Mo, MoSi2, Ni2Si, Ni3Al, NiAl, TiAl and W, and we found no firm value for Ru, Rh or Ir. Only the compounds' tracers were outside our limits. Compounds were taken as exactly stoichiometric, though a slight excess of one element can move their energies by more than these misses.", "our_tests": "In r²SCAN, in five or six crystals of high symmetry, cells of over twice the size moved 24 single defects' formation energies by 2% on average (0.13 eV at most), and 10 vacancies' barriers by 2% (0.08 eV). One of those cells' 9 searches for an interstitial missed its lowest form, by 0.2 eV. Denser k-points moved such energies by under 1% on average, and prefactors by up to threefold. A second search, on another potential, repeated 20 of 20 defects' barriers, and VASP's single points differed on 13 by under 1% on average (0.04 eV at most). A search can still miss a lower form or route. ", "about": "As this defect travels it carries 1 Al atom the other way. A migration barrier is the highest saddle of the lowest route found on which the defect advances without end, over the lowest form that has the same atoms, which needn't lie on that route. How much it carries depends on its number too, so the activation energy adds its formation energy, with atoms taken from or given to the bulk. That is an effective energy at 300 °C, with the chemical potentials that the bulk's single defects set at the exact composition. Rates are from classical harmonic transition-state theory, with the forms in equilibrium with each other, and are poor for barriers under about 0.15 eV. All methods use r²SCAN's vibrations of all the free atoms, in which any mode under 1.0 THz counts as that, but for a saddle's unstable one. Diffusion is that of a walk on the listed hops. A hop with no prefactor of its own takes that of r²SCAN's limiting one, and a form with no vibrations of its own takes the entropy of r²SCAN's lowest. The walk's count of parallel paths can be threefold off. The temperatures stand for a working chip, an accelerated test and the hottest step in making its wiring, at zero pressure. The current's force isn't calculated here. Lengths are in Å, volumes in Å³, charges in e and moments in μB. Bader charges are rough, and are left out where the program found their basins unstable.", "search": {"about": "The potential tried hops of near atoms of either element into an empty site, and of two in a chain where one alone fell back. The defect had to stay within about 5 Å across, with at most three further misplaced atoms or empty sites. It sought no saddle over 7 eV. r²SCAN screened the likely hops by single points, and refined the lowest routes by climbing-image elastic bands.", "on the potential": {"forms": 23, "elastic bands": 57}, "in r²SCAN": {"single points": 3, "relaxations": 1, "elastic bands": 1}}, "effective formation energy of its lowest form, eV": {"r²SCAN": 1.65, "PBEsol": 1.83, "RPBE": 1.47, "spread": "0.36 eV, or 22% of their mean size"}, "supercell": [[9.7591, 9.7591, 0.0], [9.7591, 0.0, 9.7591], [9.7591, -9.7591, 0.0]], "perfect crystal, in r²SCAN": {"Al": {"mean Bader charge": 2.21, "mean Bader volume": 4.8}, "Pt": {"mean Bader charge": -2.21, "mean Bader volume": 24.3}}, "forms, with energies over each method's lowest": [{"form": 1, "energy, eV": {"r²SCAN": 0.0, "PBEsol": 0.0, "RPBE": 0.0}, "in r²SCAN": {"parts": [{"part": "Al vacancy", "neighbours": {"Pt": "1 at 2.57, 3 at 2.59, 3 at 2.65", "Al": "3 at 2.94, 3 at 2.95"}, "neighbours in the perfect cell": {"Pt": "6 at 2.61, 1 at 2.63", "Al": "6 at 3.02"}, "neighbours' mean Bader charges": {"Pt": -2.0, "Al": 2.2}}], "structure": {"elements, in order": "Al63Pt64", "positions": [[3.2077, 0.7948, 1.6955], [11.4546, -6.5515, 0.7943], [20.3125, 1.6957, 3.2081], [8.9884, -0.757, 4.1179], [8.0836, -4.1202, 1.6765], [6.5578, -1.674, 0.7619], [15.4002, 6.5679, 3.1988], [8.9918, 4.119, 4.118], [8.0728, 0.7651, 1.6803], [6.5502, 3.2028, 0.7753], [5.6092, 1.7533, 3.2215], [18.7608, -5.643, 9.0004], [8.0722, 0.7618, 6.5525], [16.2728, -6.5316, 5.5961], [25.1571, 1.6775, 8.0782], [18.7593, -0.7577, 4.116], [8.0779, 5.6386, 1.6773], [16.3115, -1.6868, 0.7616], [15.355, -3.245, 3.2275], [13.8768, -0.7675, 4.119], [12.9802, -4.1498, 1.7531], [11.439, -1.6865, 0.765], [10.5345, -3.2091, 3.203], [13.8751, -0.7587, 9.0013], [12.9869, -4.1633, 6.5149], [11.4365, -1.6813, 5.6382], [20.2799, 6.5523, 8.072], [13.8786, 4.1193, 4.1191], [12.9601, 0.7548, 1.6828], [11.442, 3.2014, 0.755], [10.5139, 1.6829, 3.2014], [13.878, 4.1091, 9.0175], [12.962, 0.7567, 6.5576], [11.4355, 3.2025, 5.6455], [10.5159, 1.6814, 8.0824], [13.8682, 9.0178, 4.119], [12.9617, 5.6457, 1.6765], [11.4403, 8.0826, 0.7566], [10.5159, 6.5579, 3.2027], [23.636, -0.7707, 9.0022], [12.9582, 5.6409, 6.5677], [21.1947, -1.6756, 5.6389], [20.2802, -3.2012, 8.085], [18.7539, -0.7643, 8.9951], [17.8222, -4.1277, 6.5432], [16.3023, -1.696, 5.6312], [15.3904, -3.2159, 8.0632], [18.777, 4.1186, 4.1094], [17.8416, 0.7567, 1.6813], [16.3172, 3.2029, 0.7566], [15.4045, 1.6766, 3.2026], [18.7614, 4.118, 8.9885], [17.8439, 0.762, 6.5581], [16.327, 3.1987, 5.6411], [15.3981, 1.6763, 8.0833], [18.7555, 8.9962, 8.996], [17.8433, 5.6344, 6.5538], [16.3129, 8.0841, 5.6345], [15.3939, 6.5539, 8.0836], [23.6372, 4.1181, 8.9923], [22.7208, 0.7756, 6.5504], [21.2714, 3.2219, 5.6096], [20.2831, 1.68, 8.073], [10.5159, -9.0022, 0.7568], [11.4498, -5.6289, 3.2133], [12.9721, -8.0681, 4.131], [13.8902, -6.5451, 1.6911], [5.6346, -4.1212, 0.7547], [6.5529, -0.7335, 3.1953], [8.0721, -3.1941, 4.122], [9.0018, -1.6859, 1.6881], [5.6315, 0.7586, 0.7572], [16.3602, -5.5979, 3.1875], [8.0672, 1.6911, 4.1218], [9.0192, 3.1901, 1.6709], [15.3878, -8.9947, 5.6314], [16.3285, -5.6315, 8.067], [17.8301, -8.0778, 8.9999], [18.7537, -6.5692, 6.561], [15.3901, -4.1305, 0.764], [16.3198, -0.7645, 3.1897], [17.8261, -3.1896, 4.1275], [18.7589, -1.6881, 1.6812], [10.5161, -4.1275, 0.7589], [11.4297, -0.7402, 3.1901], [12.947, -3.1588, 4.1614], [13.8803, -1.6921, 1.6909], [10.5234, -4.1282, 5.6283], [11.4403, -0.7591, 8.0703], [12.9487, -3.198, 8.9945], [13.8865, -1.6924, 6.5693], [10.5086, 0.7494, 0.7496], [11.4439, 4.1259, 3.1943], [12.9532, 1.6846, 4.1259], [13.8852, 3.1941, 1.6848], [10.5129, 0.7567, 5.6356], [21.2054, -5.6375, 8.0842], [12.9458, 1.6803, 8.9985], [13.8845, 3.1944, 6.5661], [10.5159, 5.6357, 0.7539], [21.1985, -0.7603, 3.1867], [12.9535, 6.5665, 4.1254], [4.1215, -1.6747, 1.6871], [20.2728, -4.1245, 5.6377], [21.2061, -0.757, 8.0734], [22.7136, -3.2061, 9.0252], [23.6401, -1.6869, 6.5649], [15.3619, -4.1565, 5.6027], [16.3206, -0.7622, 8.0644], [17.8237, -3.1977, 8.9973], [18.7562, -1.6948, 6.5615], [15.3944, 0.7539, 0.7568], [16.3259, 4.1253, 3.1944], [17.8432, 1.687, 4.1216], [8.9986, -6.5725, 1.6802], [15.3967, 0.7546, 5.6345], [16.324, 4.1216, 8.0719], [17.8323, 1.6881, 9.0024], [18.7847, 3.195, 6.5534], [15.3916, 5.632, 5.6321], [26.0784, -0.7563, 8.0692], [17.8283, 6.5603, 9.0026], [9.0028, -1.6899, 6.5601], [20.2764, 0.7568, 5.6316], [21.209, 4.1214, 8.0679], [22.7082, 1.6709, 9.019], [13.9198, -6.5713, 6.6017]]}}}], "hops, with energies likewise": [{"hop": 1, "from form": 1, "to form": 1, "moves": ["Al goes 2.87 Å, from Al's site to Al's site"], "saddle, eV": {"r²SCAN": 1.05, "PBEsol": 1.09, "RPBE": 0.98}, "r²SCAN Vineyard prefactor from form 1, THz": 3.3}], "directions": {"in any direction": {"the hops in one period of r²SCAN's route, each in some orientation and sense": [1, 1], "limiting hop": {"r²SCAN": 1, "PBEsol": 1, "RPBE": 1}, "migration barrier, eV": {"r²SCAN": 1.05, "PBEsol": 1.09, "RPBE": 0.98, "spread": "0.11 eV, or 11% of their mean size"}, "activation energy, with its formation, eV": {"r²SCAN": 2.7, "PBEsol": 2.91, "RPBE": 2.45, "spread": "0.47 eV, or 17% of their mean size"}, "r²SCAN migration volume": 4.4, "rates": {"r²SCAN unstable mode, i THz": 3.1, "r²SCAN Vineyard prefactor from form 1, in the fixed cell, THz": 3.3, "prefactor with thermal expansion, as used, THz": 24.0, "log10 of the passages over one such saddle each way, per second, over the number of defects in the lowest form": {"100 °C": {"r²SCAN": -0.8, "PBEsol": -1.3, "RPBE": 0.2, "spread": 1.5}, "300 °C": {"r²SCAN": 4.2, "PBEsol": 3.8, "RPBE": 4.8, "spread": 1.0}, "400 °C": {"r²SCAN": 5.5, "PBEsol": 5.2, "RPBE": 6.1, "spread": 0.9}}}, "log10 of the defect's own diffusion coefficient at 300 °C, in cm²/s": {"r²SCAN": -10.9, "PBEsol": -11.2, "RPBE": -10.3}, "limiting saddle, in r²SCAN": {"moving atoms": [{"element": "Al", "off the straight line": 0.32, "neighbours": {"Pt": "1 at 2.34, 1 at 2.39, 1 at 2.48, 1 at 2.64, 1 at 2.72", "Al": "1 at 2.54"}, "Bader charge": 2.12, "Bader volume": 5.8}], "structure": {"elements, in order": "Al63Pt64", "positions": [[3.2062, 0.7983, 1.6827], [11.467, -6.5479, 0.7967], [20.3221, 1.7055, 3.2097], [8.9863, -0.7369, 4.1263], [8.0915, -4.1193, 1.681], [6.5697, -1.6941, 0.7525], [15.3975, 6.5607, 3.2119], [8.9683, 4.0919, 4.151], [8.0949, 0.7613, 1.6703], [6.5571, 3.1926, 0.7066], [5.6958, 1.589, 3.0383], [18.7513, -5.6421, 8.9867], [8.0303, 0.8225, 6.5265], [15.0113, -6.3977, 4.8037], [25.1817, 1.7028, 8.0639], [18.7582, -0.7643, 4.12], [8.1133, 5.6786, 1.6496], [16.3142, -1.6722, 0.7552], [15.3672, -3.2705, 3.2335], [13.8776, -0.7655, 4.1207], [12.9839, -4.1447, 1.7534], [11.4448, -1.688, 0.7731], [10.5402, -3.2076, 3.2035], [13.8667, -0.7623, 8.9887], [12.9665, -4.1406, 6.5347], [11.4323, -1.6687, 5.6422], [20.2721, 6.5735, 8.073], [13.8745, 4.1222, 4.1257], [12.9672, 0.7469, 1.6981], [11.4394, 3.2066, 0.7697], [10.4943, 1.6924, 3.2155], [13.8844, 4.1133, 9.0174], [12.9559, 0.7621, 6.5523], [11.4327, 3.2092, 5.6487], [10.5192, 1.6917, 8.0847], [13.8745, 9.0124, 4.1235], [12.9558, 5.6535, 1.6939], [11.4418, 8.1001, 0.7634], [10.5138, 6.5633, 3.2075], [23.6361, -0.7638, 9.0108], [12.9535, 5.6452, 6.5684], [21.184, -1.6814, 5.6423], [20.2758, -3.2094, 8.0842], [18.7595, -0.774, 8.9918], [17.7909, -4.1929, 6.5348], [16.3137, -1.6857, 5.6286], [15.3957, -3.2213, 8.0846], [18.7802, 4.1229, 4.1083], [17.8416, 0.7656, 1.6808], [16.3179, 3.2123, 0.7553], [15.4079, 1.6758, 3.2022], [18.7548, 4.1265, 8.9907], [17.8514, 0.751, 6.548], [16.3264, 3.2013, 5.6339], [15.4047, 1.6787, 8.0515], [18.7487, 9.0199, 8.9903], [17.8475, 5.6449, 6.5485], [16.3126, 8.0954, 5.6368], [15.3937, 6.567, 8.0786], [23.6271, 4.1417, 9.0708], [22.6986, 0.7461, 6.5629], [21.236, 3.2203, 5.6181], [20.2874, 1.6834, 8.0758], [10.5169, -8.9883, 0.7579], [11.4562, -5.629, 3.2166], [13.0362, -8.0196, 4.1282], [13.912, -6.5445, 1.6858], [5.6318, -4.1064, 0.7814], [6.5783, -0.7765, 3.1885], [8.0831, -3.1929, 4.1264], [9.0129, -1.6848, 1.6916], [5.6474, 0.7236, 0.6899], [16.429, -5.6206, 3.0489], [8.0226, 1.7197, 4.1312], [9.0259, 3.1825, 1.6605], [15.3612, -8.9736, 5.5992], [16.3163, -5.6371, 8.0879], [17.8301, -8.0612, 8.996], [18.8007, -6.591, 6.5721], [15.3896, -4.1161, 0.7491], [16.3231, -0.7674, 3.1891], [17.8259, -3.2062, 4.1289], [18.7685, -1.6693, 1.682], [10.5208, -4.1326, 0.7604], [11.4251, -0.732, 3.1959], [12.9452, -3.1485, 4.1619], [13.8919, -1.695, 1.6999], [10.5255, -4.1193, 5.6314], [11.4329, -0.7482, 8.0734], [12.9466, -3.184, 9.0081], [13.8813, -1.6752, 6.5751], [10.5111, 0.7471, 0.7561], [11.4336, 4.1326, 3.2026], [12.9491, 1.6871, 4.1265], [13.8829, 3.194, 1.7034], [10.5036, 0.7631, 5.6326], [21.2245, -5.6248, 8.099], [12.9511, 1.6856, 8.9902], [13.883, 3.1998, 6.563], [10.5245, 5.6521, 0.7525], [21.2108, -0.7408, 3.1986], [12.9506, 6.5703, 4.1315], [4.1232, -1.6665, 1.6924], [20.264, -4.1266, 5.6408], [21.197, -0.768, 8.0772], [22.7168, -3.1957, 9.0285], [23.6381, -1.6837, 6.5653], [15.3429, -4.0942, 5.6583], [16.3302, -0.7684, 8.0601], [17.8315, -3.2054, 9.0025], [18.7485, -1.7143, 6.5605], [15.399, 0.7596, 0.7564], [16.3284, 4.1275, 3.1983], [17.8463, 1.6895, 4.1234], [9.0018, -6.5669, 1.6827], [15.3988, 0.754, 5.6274], [16.3262, 4.132, 8.0565], [17.8425, 1.6773, 8.982], [18.7833, 3.1966, 6.5561], [15.3917, 5.6383, 5.6355], [26.0706, -0.7302, 8.0551], [17.8235, 6.5821, 8.9895], [8.9928, -1.6656, 6.5635], [20.2821, 0.7606, 5.6219], [21.1827, 4.1514, 8.1035], [22.6828, 1.653, 9.0559], [13.7811, -6.6066, 6.7826]]}}}}, "for reference, copper's vacancy, calculated alike": {"migration barrier, eV": {"r²SCAN": 0.81, "PBEsol": 0.82, "RPBE": 0.69}, "activation energy, with its formation, eV": {"r²SCAN": 1.96, "PBEsol": 2.07, "RPBE": 1.68}}, "run_times": ["r²SCAN relaxation of the crystal, and its stresses in each functional, in our DFT code (8 atoms): 62 s on 16 vCPUs (AMD EPYC).", "r²SCAN relaxation in our DFT code (128 atoms): 7 s on one H200.", "r²SCAN single point, with a search for lower electronic states, in our DFT code (128 atoms): 23 s on one H200.", "PBEsol single point, with a search for lower electronic states, in our DFT code (128 atoms): 15 s on one H200.", "RPBE single point, with a search for lower electronic states, in our DFT code (128 atoms): 13 s on one H200.", "r²SCAN vibrations in our DFT code, 2 runs (128 atoms): 16 s each on one H200.", "search for forms and paths on a learned potential (127 atoms): 541 s on 16 vCPUs (AMD EPYC).", "r²SCAN single points on proposed structures in our DFT code (127 atoms): 147 s on 16 vCPUs (AMD EPYC).", "r²SCAN relaxation in our DFT code (127 atoms): 76 s on 16 vCPUs (AMD EPYC).", "r²SCAN climbing-image elastic band in our DFT code (127 atoms): 669 s on 16 vCPUs (AMD EPYC).", "r²SCAN single point, with a search for lower electronic states, in our DFT code, 2 runs (127 atoms): 354 to 2,839 s each on 16 vCPUs (AMD EPYC, Intel Xeon).", "PBEsol single point, with a search for lower electronic states, in our DFT code, 2 runs (127 atoms): 120 to 125 s each on 16 vCPUs (AMD EPYC).", "RPBE single point, with a search for lower electronic states, in our DFT code, 2 runs (127 atoms): 125 to 787 s each on 16 vCPUs (AMD EPYC, Intel Xeon).", "r²SCAN vibrations, for some of the atoms, in our DFT code, 11 runs (127 atoms): 4,377 to 17,465 s each on 16 vCPUs (AMD EPYC, Intel Xeon, Intel Xeon 6975P-C, Intel Xeon Platinum 8259CL, Intel Xeon Platinum 8488C)."]}